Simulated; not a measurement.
{"material": "Pm-3m ScPt(110) on Amm2 BaTiO₃(010)", "family": "metals on semiconductors and insulators", "design": {"substrate": "BaTiO3 Amm2", "film": "ScPt", "fit": 1}, "method": "One abrupt interface between two stoichiometric slabs in vacuum, at 0 K, with the film strained to the substrate. Indices are on the axes of each space group's standard setting. Each crystal was relaxed beforehand in r²SCAN+rVV10 in VASP. The learned potential PET-MAD ranked its faces and endings, and with D3 chose the arrangement, and but for magnetic metals and some other magnets set the film's thinning and inner displacements and each slab's far face, which DFT holds as they are. r²SCAN+rVV10 in our DFT code (PAW, 480 eV, dipole correction) relaxed up to 6 Å on each side of the interface, and the same atoms of each slab alone, for up to three pairs of endings. The values are those of the pair with the highest work of separation less the cost of its two cuts, which is the potential's less what the bare slabs gain in DFT. Band edges are those of the unstrained bulk crystals in HSE06, plus any spin–orbit shift from r²SCAN in VASP, lined up by the atoms' potentials in each slab's middle, and followed to the interface along any field there.", "check_against_measurements": {"summary": "The barriers were compared with published measurements on 249 pairs, whatever face was measured and with a pair's two barriers related by its measured gap, and were 0.45 eV off for electrons and 0.53 for holes (root mean square), with the largest misses on wide gaps. Their differences between two substrates under one metal beat predicting none, though for electrons only narrowly without the gaps of over 5 eV, but those between two metals on one substrate didn't: they were 0.44 eV off against 0.38, though 70% of those measured at 0.2 eV or more had the right sign. The works were compared with those of 62 pairs, mostly from liquid drops on ceramics or glass and then raised by 28% (the median by which the solid metals' calculated surface energies exceed their liquids' measured surface tensions), and were 0.76 J/m² too high on average, most of all on nitrides, SiC and diamond, and their differences were worse than predicting none (1.04 against 0.54 J/m²). The dipole is unchecked. Where two metals' barriers were calculated to differ by 0.65 eV or more, the measured difference was typically a third of that, so a ranking of metals is the calculation's, and may not hold in real contacts. The 25 electron barriers that were calculated at 0.6 eV or less, with 1.5 eV or more for holes, were 0.5 eV too low on average. About a fifth of the library was added after this comparison: most of its magnets, ordered alloys and semimetals, every crystal of over 24 atoms, and those with Pr, Nd or a noble gas. Eleven electron barriers with those metals, seven of them Cr's, were then 0.77 eV off, or 0.43 without Cr on BN, which was 2.2 eV too low. Three more were stopped unfinished.", "properties": {"electron barrier": {"bar": "missed, with an error in a change of substrate of 0.63 eV, against a bar of 0.40 and 1.31 for predicting no change", "least_change_taken_as_resolved": "0.65 eV"}, "hole barrier": {"bar": "missed, with an error in a change of substrate of 0.80 eV, against a bar of 0.40 and 1.71 for predicting no change", "least_change_taken_as_resolved": "0.8 eV"}}, "failed": {"a barrier's change between two metals on one substrate": "an error of 0.44 eV, against a bar of 0.40 and 0.38 for predicting no change", "work of separation": "an error in a change of 1.04 J/m², against a bar of 0.45 and 0.54 for predicting no change"}}, "known_limit": "Against measurements of liquid metals on crystals with a gap, this method's works of separation did worse than predicting no change. They are those of ideal, clean faces, and can be many times the measured ones, above all on diamond, SiC and nitrides.", "warnings": ["Nothing tests how far the two crystals would react in time, or whether this interface could be grown. Other faces, endings or oxygen contents can give very different values."], "caution": "Some of these results are doubtful; see the notes after them.", "substrate": {"formula": "BaTiO3", "space_group": "Amm2", "lattice_lengths_A": [3.972, 5.668, 5.683], "face": "(010)", "cells_in_the_ending": 1, "outer_planes_before_relaxing": "O, BaTiO at 1.4 Å, O₂ at 2.8 Å (the cut goes through a plane of O₂, and leaves it partly filled, with O)", "on_the_relaxed_bare_face": "each element's outermost atom lies at a depth of 0.0 Å for O, 1.1 Å for Ba and 1.2 Å for Ti", "hse06_gap_eV": 3.52, "r2scan_rvv10_gap_without_spin_orbit_coupling_eV": 2.44, "spin_orbit_coupling_included": true, "bare_ionisation_energy_eV": 6.99, "bare_electron_affinity_eV": 3.47}, "film": {"formula": "ScPt", "space_group": "Pm-3m", "lattice_lengths_A": [3.282, 3.282, 3.282], "face": "(110)", "cells_in_the_ending": 1, "outer_planes_before_relaxing": "ScPt, ScPt at 2.3 Å", "on_the_relaxed_bare_face": "each element's outermost atom lies at a depth of 0.0 Å for Sc and 0.3 Å for Pt", "note": "The lattice lengths are the unstrained crystal's, and the bare levels the strained film's.", "bare_work_function_eV": 3.7}, "fit": "3 cells of ScPt(110) on 2 of BaTiO₃(010), with [1-11] along [001], in 45.1 Å² and 100 atoms; the film is strained by +0.0% and −1.2% in the plane and +0.8% along its normal", "values": {"electron_barrier_eV": 0.14, "hole_barrier_eV": 3.37, "work_of_separation_J_per_m2": 2.11, "shortest_distance_across_A": 1.93, "interface_dipole_eV": 0.08}, "standard_errors": {"electron_barrier_eV": 0.2, "hole_barrier_eV": 0.2, "interface_dipole_eV": 0.2}, "definitions": {"electron_barrier_eV": "The substrate's conduction edge less the Fermi level.", "hole_barrier_eV": "The Fermi level less the substrate's valence edge.", "work_of_separation_J_per_m2": "The energy to part the interface into two relaxed slabs, with the film still strained.", "shortest_distance_across_A": "The shortest distance between an atom of the substrate and one of the film.", "interface_dipole_eV": "How far joining raises the film's levels against the substrate's, from where a common vacuum level puts them.", "standard_errors": "Rough allowances for tied endings, a field in a slab, charge in r²SCAN's bands or a semimetal's gap on the k-mesh. They aren't statistical, and leave out the method's own error."}, "search": ["the learned potential PET-MAD, with D3's dispersion, relaxed 32 placings, and has a work of separation of 2.19 J/m² for this one", "BaTiO₃ ends, before relaxing and in one cell of its face, in O, BaTiO at 1.4 Å, O₂ at 2.8 Å (the cut goes through a plane of O₂, and leaves it partly filled, with O)", "ScPt ends, before relaxing and in one cell of its face, in ScPt, ScPt at 2.3 Å"], "other_endings": [], "bonding": "shortest distance across 1.93 Å (Sc–O, the film's atom first); contacts within 1.17 times their covalent radii and 0.7 Å of both atoms' shortest: Sc–O 8.9 per nm² at 1.93–2.25 Å, Pt–Ba 4.4 per nm² at 3.28–4.03 Å", "structure": {"cell_A": [[0.0, 5.683, 0.0], [-7.943, 0.0, 0.0], [0.0, 0.0, 44.8]], "symbols": "O Ba Ti O O O Ba Ti O O O Ba Ti O O O Ba Ti O O O Ba Ti O O O Ba Ti O O O Ba Ti O O O Ba Ti O O O Ba Ti O O O Ba Ti O O O Ba Ti O O O Ba Ti O O O Ba Ti O O O Ba Ti O O Sc Pt Sc Pt Sc Pt Sc Pt Sc Pt Sc Pt Sc Pt Sc Pt Sc Pt Sc Pt Sc Pt Sc Pt Sc Pt Sc Pt Sc Pt", "substrate_atoms": 70, "positions_from_the_learned_potential_A": [[-1.99, 1.42, 7.15], [-3.97, 0.01, 8.21], [-1.98, 2.63, 8.4], [-3.98, 3.01, 8.31], [-1.99, 1.51, 9.82], [-1.99, 4.43, 9.7], [-3.97, 2.85, 11.2], [-1.98, 5.6, 11.14], [-3.97, 0.06, 11.15], [-1.99, 4.35, 12.56], [-1.99, 1.51, 12.61], [-3.97, 0.01, 14.0], [-1.99, 2.78, 14.0], [-3.97, 2.92, 14.0], [-1.99, 1.51, 15.39], [-1.99, 4.35, 15.44], [-3.97, 2.85, 16.84], [-1.99, 5.62, 16.84], [-3.97, 0.08, 16.84], [-1.99, 4.35, 18.23], [-1.99, 1.51, 18.28], [-3.97, 0.01, 19.67], [-1.99, 2.78, 19.67], [-3.97, 2.92, 19.67], [-1.98, 1.48, 21.09], [-1.98, 4.34, 21.19], [-3.97, 2.89, 22.48], [-2.02, 5.68, 22.51], [-3.96, 0.08, 22.54], [-2.03, 4.41, 24.06], [-2.03, 1.59, 23.87], [-3.98, 0.07, 25.44], [-1.94, 2.78, 25.27], [-3.94, 2.9, 25.69], [-1.87, 1.36, 26.47], [-5.96, 1.42, 7.15], [-7.94, 0.01, 8.21], [-5.95, 2.63, 8.4], [-0.0, 3.01, 8.31], [-5.96, 1.51, 9.82], [-5.96, 4.43, 9.7], [-7.94, 2.85, 11.2], [-5.95, 5.6, 11.14], [-0.0, 0.06, 11.15], [-5.96, 4.35, 12.56], [-5.96, 1.51, 12.61], [0.0, 0.01, 14.0], [-5.96, 2.78, 14.0], [0.0, 2.92, 14.0], [-5.96, 1.51, 15.39], [-5.96, 4.35, 15.44], [0.0, 2.85, 16.84], [-5.96, 5.62, 16.84], [0.0, 0.08, 16.84], [-5.96, 4.35, 18.23], [-5.96, 1.51, 18.28], [0.0, 0.01, 19.67], [-5.96, 2.78, 19.67], [0.0, 2.92, 19.67], [-5.96, 1.49, 21.13], [-5.96, 4.36, 21.15], [-0.01, 2.89, 22.45], [-5.95, 0.03, 22.46], [-7.92, 0.07, 22.59], [-5.89, 4.29, 23.93], [-5.9, 1.45, 24.1], [-7.92, 0.05, 25.32], [-6.04, 2.99, 25.22], [-7.93, 2.94, 25.25], [-5.91, 4.16, 26.73], [-4.18, 2.95, 37.65], [-4.18, 0.1, 37.38], [-2.86, 4.84, 35.28], [-5.51, 3.9, 35.33], [-4.17, 2.95, 32.98], [-4.17, 0.11, 32.98], [-2.86, 4.9, 30.69], [-5.47, 3.83, 30.59], [-4.22, 3.08, 27.79], [-4.13, 0.23, 28.66], [-6.83, 4.84, 37.65], [-6.83, 2.0, 37.38], [-5.5, 1.05, 35.28], [-0.21, 0.11, 35.33], [-6.82, 4.85, 32.98], [-6.82, 2.01, 32.98], [-5.49, 1.05, 30.71], [-0.2, 0.07, 30.77], [-6.86, 4.68, 28.39], [-6.7, 1.69, 28.52], [-1.53, 1.05, 37.65], [-1.53, 3.89, 37.38], [-0.21, 2.95, 35.28], [-2.86, 2.0, 35.33], [-1.53, 1.06, 32.98], [-1.53, 3.9, 32.98], [-0.2, 2.92, 30.65], [-2.89, 2.16, 30.65], [-1.51, 1.2, 28.35], [-1.61, 4.08, 28.53]], "relaxed_positions_A": [[-1.99, 1.42, 7.15], [-3.97, 0.01, 8.21], [-1.98, 2.63, 8.4], [-3.98, 3.01, 8.31], [-1.99, 1.51, 9.82], [-1.99, 4.43, 9.7], [-3.97, 2.85, 11.2], [-1.98, 5.6, 11.14], [-3.97, 0.06, 11.15], [-1.99, 4.35, 12.56], [-1.99, 1.51, 12.61], [-3.97, 0.01, 14.0], [-1.99, 2.78, 14.0], [-3.97, 2.92, 14.0], [-1.99, 1.51, 15.39], [-1.99, 4.35, 15.44], [-3.97, 2.85, 16.84], [-1.99, 5.62, 16.84], [-3.97, 0.08, 16.84], [-1.99, 4.35, 18.23], [-1.99, 1.51, 18.28], [-3.97, 0.01, 19.67], [-1.99, 2.78, 19.67], [-3.97, 2.92, 19.67], [-1.98, 1.46, 21.08], [-1.98, 4.32, 21.18], [-3.97, 2.88, 22.47], [-2.0, 5.68, 22.48], [-3.97, 0.07, 22.53], [-2.04, 4.38, 24.09], [-2.04, 1.58, 23.87], [-3.96, 0.05, 25.42], [-1.94, 2.76, 25.26], [-3.94, 2.88, 25.73], [-1.84, 1.34, 26.48], [-5.96, 1.42, 7.15], [-7.94, 0.01, 8.21], [-5.95, 2.63, 8.4], [-0.0, 3.01, 8.31], [-5.96, 1.51, 9.82], [-5.96, 4.43, 9.7], [-7.94, 2.85, 11.2], [-5.95, 5.6, 11.14], [-0.0, 0.06, 11.15], [-5.96, 4.35, 12.56], [-5.96, 1.51, 12.61], [0.0, 0.01, 14.0], [-5.96, 2.78, 14.0], [0.0, 2.92, 14.0], [-5.96, 1.51, 15.39], [-5.96, 4.35, 15.44], [0.0, 2.85, 16.84], [-5.96, 5.62, 16.84], [0.0, 0.08, 16.84], [-5.96, 4.35, 18.23], [-5.96, 1.51, 18.28], [0.0, 0.01, 19.67], [-5.96, 2.78, 19.67], [0.0, 2.92, 19.67], [-5.96, 1.49, 21.13], [-5.96, 4.35, 21.14], [-0.01, 2.88, 22.45], [-5.93, 0.02, 22.44], [-7.93, 0.07, 22.59], [-5.88, 4.27, 23.94], [-5.89, 1.45, 24.11], [-7.91, 0.04, 25.29], [-6.03, 2.99, 25.22], [-7.93, 2.93, 25.26], [-5.94, 4.14, 26.76], [-4.22, 2.95, 37.71], [-4.22, 0.11, 37.44], [-2.89, 4.85, 35.34], [-5.54, 3.9, 35.39], [-4.21, 2.96, 33.04], [-4.21, 0.12, 33.04], [-2.9, 4.86, 30.72], [-5.54, 3.89, 30.72], [-4.25, 3.09, 27.82], [-4.15, 0.27, 28.69], [-6.87, 4.85, 37.71], [-6.87, 2.0, 37.44], [-5.54, 1.06, 35.34], [-0.25, 0.11, 35.39], [-6.86, 4.86, 33.04], [-6.86, 2.01, 33.04], [-5.51, 1.08, 30.75], [-0.25, 0.13, 30.81], [-6.83, 4.74, 28.44], [-6.73, 1.74, 28.58], [-1.57, 1.06, 37.71], [-1.57, 3.9, 37.44], [-0.24, 2.95, 35.34], [-2.9, 2.01, 35.39], [-1.56, 1.07, 33.04], [-1.56, 3.91, 33.04], [-0.24, 2.96, 30.69], [-2.88, 2.09, 30.79], [-1.55, 1.21, 28.38], [-1.62, 4.08, 28.58]], "largest_force_eV_per_A": 0.039}, "notes_on_the_results": {"warnings": ["BaTiO₃'s bare levels, and so the dipole, are those of its partly filled plane, and may be far from a real surface's. So may the line-up, where the crystals hardly bond.", "The Fermi level has reached r²SCAN's own conduction band, whose carriers hold it back, so the barriers are less sure. The edges are read just behind the relaxed atoms.", "The joined cell has rearranged, moving an atom of O in BaTiO₃ by 2.6 Å, and another search could end elsewhere."]}, "run_times": ["structure search with the learned potential PET-MAD and D3 (100 atoms): 203 s on 16 vCPUs (AMD EPYC).", "r²SCAN+rVV10 potentials and edges of a bulk crystal in our DFT code (5 atoms): 17 s on 16 vCPUs (Intel Xeon).", "HSE06 band edges of a bulk crystal in our DFT code (5 atoms): 19 s on 16 vCPUs (Intel Xeon).", "r²SCAN+rVV10 relaxation of a slab in our DFT code, 3 runs (30 to 100 atoms): 13 to 342 s each on 16 vCPUs (AMD EPYC, Intel Xeon).", "r²SCAN+rVV10 single point of a slab in our DFT code, 3 runs (30 to 100 atoms): 14 to 229 s each on 16 vCPUs (AMD EPYC, Intel Xeon)."]}